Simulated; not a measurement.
{"formula": "LiGdP2S6", "space_group": "P-1", "property": "band gap", "method": {"name": "HSE06, without phonons or spin–orbit coupling", "program": "dft", "known_error": "In our tests on 150 semiconductors to which it gave 1 to 4 eV, HSE06 missed the measured gap by 0.3 eV on average, and was up to about 1 eV too narrow in ionic ones."}, "notes": ["HSE06 with spin–orbit coupling isn't set up here for magnets.", "Coordinates of k are in the reciprocal axes of the conventional cell.", "The remaining notes are on the crystal's structure and ground state.", "r²SCAN can choose the wrong magnetic order, or give one to a crystal that really has none."], "caution": "The crystal's structure or ground state is in some doubt; see the notes after the results.", "structure": {"cell": {"a": 6.877, "b": 7.153, "c": 9.159, "alpha": 88.75, "beta": 86.83, "gamma": 84.73}, "sites": [["Li", "2i", 0.0407, 0.1581, 0.1425], ["Gd", "2i", 0.4793, 0.624, 0.2558], ["P", "2i", 0.1433, 0.546, 0.5294], ["P", "2i", 0.4308, 0.8975, 0.9348], ["S", "2i", 0.1358, 0.5477, 0.752], ["S", "2i", 0.172, 0.7933, 0.4297], ["S", "2i", 0.2006, 0.8273, 0.069], ["S", "2i", 0.3433, 0.3368, 0.4557], ["S", "2i", 0.3589, 0.3251, 0.0634], ["S", "2i", 0.3603, 0.0173, 0.7443]], "relaxed_in": "r²SCAN", "starting_structure": "a guess, made by putting other elements into another crystal's structure, and relaxing or resizing it with learned potentials"}, "values": {"band_gap_eV": 3.26, "gap_type": "direct", "valence_top_at": "zone-boundary point k = (0.5, 0, 0.5)", "conduction_bottom_at": "zone-boundary point k = (0.5, 0, 0.5)", "least_direct_gap_eV": 3.26, "band_gap_with_spin_orbit_eV": null}, "ground_state": {"method": "r²SCAN", "program": "dft", "energy_above_hull_meV_per_atom": 0, "band_gap_eV": 2.47, "magnetic_order": "ferromagnetic", "kind_of_order_is_decided_in_this_method": false}, "notes_on_the_results": {"notes": ["Both edges belong to the majority spin.", "The remaining notes are on the crystal's structure and ground state.", "The magnetic order is undecided, since the lowest states are too close to rank with confidence."]}, "run_times": {"this_property": ["HSE06 single point with band energies (20 atoms, 18 k-points, bands at 9 k-points, spin-polarised): 45 s on 16 vCPUs (AMD EPYC)."]}}